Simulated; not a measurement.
{"material": "R-3 CaSnO₃(01-12) on P-1 Nb₂Se₉(010)", "family": "junctions of semiconductors and insulators", "design": {"substrate": "Nb2Se9", "film": "CaSnO3 R-3", "fit": 1}, "method": "One abrupt interface between two stoichiometric slabs in vacuum, at 0 K, with the film strained to the substrate. Indices are on the axes of each space group's standard setting. Each crystal was relaxed beforehand in r²SCAN+rVV10 in VASP. The learned potential PET-MAD ranked its faces and endings, and with D3 chose the arrangement, and but for magnetic metals and some other magnets set the film's thinning and inner displacements and each slab's far face, which DFT holds as they are. r²SCAN+rVV10 in our DFT code (PAW, 480 eV, dipole correction) relaxed up to 6 Å on each side of the interface, and the same atoms of each slab alone, for up to three pairs of endings. The values are those of the pair with the highest work of separation less the cost of its two cuts, which is the potential's less what the bare slabs gain in DFT. Band edges are those of the unstrained bulk crystals in HSE06, plus any spin–orbit shift from r²SCAN in VASP, lined up by the atoms' potentials in each slab's middle, and followed to the interface along any field there.", "check_against_measurements": {"summary": "The valence offsets were compared with published measurements on 103 pairs, whatever face was measured, and the conduction offsets on 40, many of them derived from measured gaps. They were 0.91 and 0.93 eV off (root mean square). Half of the valence offsets were within 0.38 eV, but 19 missed by over 1 eV, and the worst by 3.9 eV. Sorted afterwards, those with a face that is said to be made neutral by a partly filled plane, or with a warning of a field, did no better than predicting no change, and those with a gap of over 6 eV were about 1.2 eV off. The work and the dipole are unchecked. About a fifth of the library was added after this comparison: most of its magnets, ordered alloys and semimetals, every crystal of over 24 atoms, and those with Pr, Nd or a noble gas.", "properties": {"valence offset": {"bar": "missed, with a mean error in a change of 0.92 eV, against a bar of 0.35 and 1.76 for predicting no change", "least_change_taken_as_resolved": "0.95 eV"}, "conduction offset": {"bar": "missed, with a mean error in a change of 0.70 eV, against a bar of 0.35 and 1.42 for predicting no change", "least_change_taken_as_resolved": "0.95 eV"}}}, "known_limit": "Our DFT code often warns that a k-mesh, which is shifted off Γ, lacks the crystal's symmetry. For 107 bulk crystals with that warning, the HSE06 gaps were within 0.1 eV of VASP's. Its effect on the slabs is untested.", "warnings": ["Nothing tests how far the two crystals would react in time, or whether this interface could be grown. Other faces, endings or oxygen contents can give very different values."], "caution": "Some of these results are doubtful; see the notes after them.", "substrate": {"formula": "Nb2Se9", "space_group": "P-1", "lattice_lengths_A": [8.204, 8.385, 8.469], "face": "(010)", "cells_in_the_ending": 1, "outer_planes_before_relaxing": "Se, Se at 0.6 Å, NbSe at 1.0 Å, Se₄ at 2.4 Å", "on_the_relaxed_bare_face": "each element's outermost atom lies at a depth of 0.0 Å for Se and 1.6 Å for Nb", "hse06_gap_eV": 1.49, "r2scan_rvv10_gap_without_spin_orbit_coupling_eV": 0.92, "spin_orbit_coupling_included": true, "bare_ionisation_energy_eV": 5.81, "bare_electron_affinity_eV": 4.32}, "film": {"formula": "CaSnO3", "space_group": "R-3", "lattice_lengths_A": [5.504, 5.504, 15.254], "face": "(01-12)", "cells_in_the_ending": 1, "outer_planes_before_relaxing": "O₂, CaSn at 0.5 Å, O₂ at 1.3 Å, CaSnO at 2.2 Å", "on_the_relaxed_bare_face": "each element's outermost atom lies at a depth of 0.0 Å for O, 0.3 Å for Ca and 0.6 Å for Sn", "note": "The lattice lengths are the unstrained crystal's, and the bare levels the strained film's.", "hse06_gap_eV": 4.8, "r2scan_rvv10_gap_without_spin_orbit_coupling_eV": 3.74, "spin_orbit_coupling_included": true, "bare_ionisation_energy_eV": 7.16, "bare_electron_affinity_eV": 2.35}, "fit": "2 cells of CaSnO₃(01-12) on 1 of Nb₂Se₉(010), with [2-201] along [100], in 69.3 Å² and 166 atoms; the film is strained by +4.2% and +0.8% in the plane and −2.1% along its normal", "values": {"valence_offset_eV": -2.43, "conduction_offset_eV": 0.89, "work_of_separation_J_per_m2": 0.73, "shortest_distance_across_A": 1.88, "interface_dipole_eV": -1.08, "alignment": "straddling (type I), with the lower conduction edge in Nb₂Se₉ and the higher valence edge in Nb₂Se₉"}, "standard_errors": {}, "definitions": {"valence_offset_eV": "The film's valence edge less the substrate's.", "conduction_offset_eV": "The film's conduction edge less the substrate's.", "work_of_separation_J_per_m2": "The energy to part the interface into two relaxed slabs, with the film still strained.", "shortest_distance_across_A": "The shortest distance between an atom of the substrate and one of the film.", "interface_dipole_eV": "How far joining raises the film's levels against the substrate's, from where a common vacuum level puts them."}, "search": ["the learned potential PET-MAD, with D3's dispersion, relaxed 32 placings, and has a work of separation of 0.76 J/m² for this one", "Nb₂Se₉ ends, before relaxing and in one cell of its face, in Se, Se at 0.6 Å, NbSe at 1.0 Å, Se₄ at 2.4 Å", "CaSnO₃ ends, before relaxing and in one cell of its face, in O₂, CaSn at 0.5 Å, O₂ at 1.3 Å, CaSnO at 2.2 Å"], "other_endings": [], "bonding": "shortest distance across 1.88 Å (O–Nb, the film's atom first); contacts within 1.17 times their covalent radii and 0.7 Å of both atoms' shortest: O–Nb 1.4 per nm² at 1.88 Å, Sn–Se 2.9 per nm² at 2.63–2.90 Å, Ca–Se 2.9 per nm² at 3.05–3.22 Å", "structure": {"cell_A": [[8.204, 0.0, 0.0], [0.635, 8.445, 0.0], [0.0, 0.0, 57.6]], "symbols": "Se Se Nb Se Se Se Se Se Nb Se Se Se Se Nb Se Se Se Se Se Nb Se Se Se Se Nb Se Se Se Se Se Nb Se Se Se Se Nb Se Se Se Se Se Nb Se Se Se Se Nb Se Se Se Se Se Nb Se Se Se Se Nb Se Se Se Se Se Nb Se Se O O Ca Sn O O Sn Ca O O O O Ca Sn O O Sn Ca O O O O Ca Sn O O Sn Ca O O O O Ca Sn O O Sn Ca O O O O Ca Sn O O Sn Ca O O O O Ca Sn O O Sn Ca O O O O Ca Sn O O Sn Ca O O O O Ca Sn O O Sn Ca O O O O Ca Sn O O Sn Ca O O O O Ca Sn O O Sn Ca O O", "substrate_atoms": 66, "positions_from_the_learned_potential_A": [[5.92, 2.76, 6.88], [3.92, 5.5, 7.67], [6.36, 4.61, 8.52], [7.97, 2.73, 7.98], [6.46, 7.17, 8.78], [3.44, 0.72, 9.47], [2.56, 4.49, 9.32], [2.05, 7.99, 9.38], [4.15, 6.57, 10.1], [8.48, 5.78, 9.39], [5.46, 4.1, 10.68], [1.07, 2.54, 11.57], [6.91, 1.44, 11.66], [2.35, 0.2, 11.76], [5.19, 7.36, 12.46], [3.54, 2.41, 12.53], [3.22, 6.12, 12.53], [8.7, 8.07, 12.65], [7.02, 4.42, 13.78], [8.13, 2.04, 13.93], [2.5, 1.21, 14.28], [0.85, 4.33, 14.9], [6.04, 1.08, 15.24], [4.39, 4.2, 15.86], [6.97, 3.37, 16.21], [8.08, 0.99, 16.35], [7.03, 5.79, 17.49], [4.3, 7.73, 17.6], [3.35, 3.0, 17.61], [2.34, 6.49, 17.68], [4.53, 5.22, 18.4], [8.23, 3.97, 18.45], [5.81, 2.86, 18.58], [1.4, 1.2, 19.82], [7.2, 0.09, 19.96], [3.32, 7.29, 20.01], [5.51, 6.01, 20.72], [3.87, 1.06, 20.8], [3.55, 4.77, 20.8], [0.82, 6.71, 20.92], [7.35, 3.07, 22.05], [0.25, 0.69, 22.19], [3.46, 8.3, 22.55], [1.18, 2.98, 23.17], [7.0, 8.17, 23.51], [4.72, 2.85, 24.13], [7.3, 2.02, 24.48], [0.84, 8.08, 24.62], [7.36, 4.44, 25.76], [4.63, 6.38, 25.87], [3.67, 1.64, 25.88], [2.67, 5.17, 26.16], [4.9, 3.86, 26.67], [0.34, 2.62, 26.72], [6.12, 1.49, 26.78], [2.59, 8.38, 28.06], [7.77, 6.67, 29.06], [3.87, 5.95, 28.4], [5.95, 4.48, 29.03], [5.56, 7.94, 28.93], [3.92, 3.32, 29.01], [1.69, 5.52, 29.81], [7.05, 1.29, 30.14], [1.38, 8.08, 30.28], [4.39, 7.15, 30.8], [0.88, 2.37, 30.48], [6.72, 3.98, 50.72], [3.75, 2.51, 50.48], [4.66, 4.76, 50.43], [8.43, 4.74, 50.09], [2.24, 4.89, 49.71], [5.08, 6.94, 49.47], [2.6, 2.97, 48.79], [6.48, 2.74, 48.7], [7.53, 5.22, 48.31], [4.47, 3.87, 48.24], [2.16, 3.57, 46.87], [3.53, 6.39, 46.62], [3.91, 0.3, 46.37], [4.05, 4.38, 46.3], [5.98, 4.57, 45.63], [4.37, 2.4, 45.48], [6.31, 2.6, 44.82], [2.03, 2.44, 44.7], [3.04, 4.82, 44.5], [4.42, 7.68, 44.27], [5.9, 3.18, 42.89], [2.86, 1.82, 42.66], [3.87, 4.2, 42.46], [4.0, 8.26, 42.34], [1.53, 4.24, 41.68], [4.34, 6.29, 41.52], [6.28, 6.49, 40.86], [5.78, 2.1, 40.74], [6.8, 4.49, 40.54], [3.75, 3.12, 40.31], [1.45, 2.85, 38.93], [2.83, 5.71, 38.7], [7.62, 3.86, 38.5], [3.34, 3.7, 38.38], [5.29, 3.91, 37.72], [3.67, 1.73, 37.56], [5.62, 1.92, 36.91], [5.78, 5.99, 36.84], [2.36, 4.14, 36.57], [3.74, 6.94, 36.41], [5.18, 2.45, 34.99], [6.46, 5.35, 34.85], [3.31, 3.68, 34.47], [3.37, 7.52, 34.52], [0.79, 3.63, 33.86], [3.62, 5.76, 33.44], [5.69, 5.87, 32.98], [5.08, 1.56, 32.68], [5.89, 3.85, 32.72], [3.03, 2.32, 32.65], [2.94, 8.21, 50.72], [8.17, 6.74, 50.48], [0.24, 0.53, 50.43], [4.01, 0.52, 50.09], [6.02, 0.67, 49.71], [0.66, 2.71, 49.47], [7.02, 7.19, 48.79], [2.69, 6.96, 48.7], [3.11, 1.0, 48.31], [0.69, 8.09, 48.24], [6.58, 7.79, 46.87], [7.31, 2.17, 46.62], [8.33, 4.52, 46.37], [7.83, 0.16, 46.3], [1.56, 0.35, 45.63], [0.58, 6.62, 45.48], [2.53, 6.82, 44.82], [6.45, 6.66, 44.7], [6.83, 0.6, 44.5], [8.2, 3.45, 44.27], [2.12, 7.4, 42.89], [7.28, 6.04, 42.66], [8.29, 8.42, 42.46], [7.79, 4.03, 42.34], [5.32, 0.02, 41.68], [8.12, 2.06, 41.52], [1.86, 2.27, 40.86], [2.0, 6.33, 40.74], [2.38, 0.26, 40.54], [8.17, 7.34, 40.31], [5.87, 7.07, 38.93], [6.61, 1.48, 38.7], [3.84, 8.09, 38.5], [7.76, 7.92, 38.38], [1.5, 8.13, 37.72], [8.09, 5.95, 37.56], [1.82, 6.14, 36.91], [1.33, 1.8, 36.77], [6.76, 8.36, 36.59], [7.49, 2.78, 36.36], [1.47, 6.67, 34.93], [1.89, 0.88, 34.74], [7.65, 7.84, 34.52], [7.01, 3.39, 34.44], [5.23, 7.87, 33.8], [7.4, 1.47, 33.57], [1.16, 1.74, 33.01], [1.2, 5.64, 32.79], [1.74, 8.1, 32.14], [7.46, 6.62, 32.55]], "relaxed_positions_A": [[5.92, 2.76, 6.88], [3.92, 5.5, 7.67], [6.36, 4.61, 8.52], [7.97, 2.73, 7.98], [6.46, 7.17, 8.78], [3.44, 0.72, 9.47], [2.56, 4.49, 9.32], [2.05, 7.99, 9.38], [4.15, 6.57, 10.1], [8.48, 5.78, 9.39], [5.46, 4.1, 10.68], [1.07, 2.54, 11.57], [6.91, 1.44, 11.66], [2.35, 0.2, 11.76], [5.19, 7.36, 12.46], [3.54, 2.41, 12.53], [3.22, 6.12, 12.53], [8.7, 8.07, 12.65], [7.02, 4.42, 13.78], [8.13, 2.04, 13.93], [2.5, 1.21, 14.28], [0.85, 4.33, 14.9], [6.04, 1.08, 15.24], [4.39, 4.2, 15.86], [6.97, 3.37, 16.21], [8.08, 0.99, 16.35], [7.03, 5.79, 17.49], [4.3, 7.73, 17.6], [3.35, 3.0, 17.61], [2.34, 6.49, 17.68], [4.53, 5.22, 18.4], [8.23, 3.97, 18.45], [5.81, 2.86, 18.58], [1.4, 1.2, 19.82], [7.2, 0.09, 19.96], [3.32, 7.29, 20.01], [5.51, 6.01, 20.72], [3.87, 1.06, 20.8], [3.55, 4.77, 20.8], [0.82, 6.71, 20.92], [7.35, 3.07, 22.05], [0.25, 0.69, 22.19], [3.46, 8.3, 22.55], [1.18, 2.98, 23.17], [7.0, 8.17, 23.51], [4.72, 2.85, 24.13], [7.3, 2.02, 24.48], [0.84, 8.08, 24.62], [7.36, 4.44, 25.76], [4.63, 6.38, 25.87], [3.67, 1.64, 25.88], [2.66, 5.17, 26.14], [4.89, 3.83, 26.63], [0.36, 2.6, 26.7], [6.14, 1.49, 26.81], [2.57, 8.43, 28.0], [7.77, 6.75, 29.0], [3.84, 6.07, 28.39], [5.91, 4.59, 29.02], [5.54, 8.04, 28.91], [3.9, 3.36, 28.97], [1.64, 5.49, 29.76], [7.06, 1.32, 30.14], [1.37, 8.08, 30.25], [4.38, 7.23, 30.79], [0.91, 2.36, 30.47], [6.74, 3.98, 50.72], [3.77, 2.51, 50.47], [4.68, 4.75, 50.42], [8.45, 4.74, 50.08], [2.26, 4.89, 49.7], [5.1, 6.93, 49.47], [2.62, 2.96, 48.78], [6.5, 2.73, 48.69], [7.55, 5.22, 48.3], [4.49, 3.87, 48.23], [2.18, 3.56, 46.86], [3.55, 6.39, 46.61], [3.93, 0.3, 46.36], [4.07, 4.38, 46.29], [6.0, 4.57, 45.63], [4.39, 2.39, 45.47], [6.33, 2.6, 44.81], [2.05, 2.43, 44.69], [3.06, 4.81, 44.49], [4.44, 7.67, 44.26], [5.92, 3.18, 42.88], [2.88, 1.81, 42.65], [3.89, 4.19, 42.45], [4.02, 8.25, 42.33], [1.55, 4.23, 41.67], [4.36, 6.28, 41.51], [6.3, 6.49, 40.85], [5.8, 2.1, 40.73], [6.82, 4.48, 40.53], [3.77, 3.12, 40.3], [1.47, 2.84, 38.92], [2.85, 5.7, 38.69], [7.64, 3.86, 38.5], [3.36, 3.7, 38.38], [5.31, 3.9, 37.71], [3.69, 1.73, 37.55], [5.64, 1.92, 36.9], [5.79, 5.99, 36.84], [2.38, 4.14, 36.57], [3.75, 6.94, 36.39], [5.2, 2.45, 34.99], [6.48, 5.34, 34.84], [3.33, 3.67, 34.48], [3.39, 7.51, 34.51], [0.81, 3.63, 33.86], [3.63, 5.75, 33.43], [5.7, 5.86, 32.98], [5.12, 1.55, 32.69], [5.91, 3.84, 32.72], [3.06, 2.31, 32.68], [2.96, 8.2, 50.72], [8.19, 6.73, 50.47], [0.26, 0.53, 50.42], [4.03, 0.52, 50.08], [6.04, 0.66, 49.7], [0.68, 2.71, 49.47], [7.04, 7.19, 48.78], [2.71, 6.96, 48.69], [3.13, 1.0, 48.3], [0.71, 8.09, 48.23], [6.6, 7.79, 46.86], [7.33, 2.16, 46.61], [8.35, 4.52, 46.36], [7.85, 0.16, 46.29], [1.58, 0.34, 45.63], [0.6, 6.61, 45.47], [2.55, 6.82, 44.81], [6.47, 6.66, 44.69], [6.85, 0.59, 44.49], [8.22, 3.45, 44.26], [2.14, 7.4, 42.88], [7.3, 6.04, 42.65], [8.31, 8.42, 42.45], [7.81, 4.03, 42.33], [5.34, 0.01, 41.67], [8.14, 2.06, 41.51], [1.88, 2.26, 40.85], [2.02, 6.32, 40.73], [2.4, 0.26, 40.53], [8.19, 7.34, 40.3], [5.89, 7.07, 38.92], [6.63, 1.48, 38.69], [3.86, 8.08, 38.5], [7.78, 7.92, 38.38], [1.52, 8.12, 37.71], [8.11, 5.95, 37.55], [1.84, 6.13, 36.9], [1.35, 1.79, 36.76], [6.79, 8.36, 36.59], [7.51, 2.77, 36.35], [1.49, 6.65, 34.92], [1.88, 0.85, 34.73], [7.66, 7.83, 34.51], [7.03, 3.38, 34.44], [5.25, 7.86, 33.8], [7.42, 1.47, 33.57], [1.18, 1.74, 33.01], [1.21, 5.63, 32.78], [1.71, 8.07, 32.1], [7.46, 6.61, 32.54]], "largest_force_eV_per_A": 0.048}, "notes_on_the_results": {"warnings": ["Alone, the slab of Nb₂Se₉ has states deep in its gap, as a face that isn't fully reconstructed does. Its bare levels, the dipole and the work may therefore be far from a real surface's, and so may the line-up where the crystals hardly bond.", "The joined cell has next to no gap in r²SCAN, so the offsets depend on how the states there are filled.", "The joined cell has rearranged, moving an atom of Se in Nb₂Se₉ by 1.4 Å, and another search could end elsewhere.", "The crystals have begun to react or mix, and the values include that. These atoms have lost at least half of their shortest bonds to their own crystal, and are bonded to the other: 1 O of CaSnO₃ (from Sn to Nb)."]}, "run_times": ["structure search with the learned potential PET-MAD and D3 (166 atoms): 312 s on 16 vCPUs (AMD EPYC).", "r²SCAN+rVV10 potentials and edges of a bulk crystal in our DFT code, 2 runs (10 to 22 atoms): 6 to 24 s each on 16 vCPUs (AMD EPYC).", "HSE06 band edges of a bulk crystal in our DFT code (22 atoms): 25 s on 60 vCPUs (AMD EPYC).", "HSE06 band edges of a bulk crystal in our DFT code (10 atoms): 25 s on 16 vCPUs (Intel Xeon).", "r²SCAN+rVV10 relaxation of a slab in our DFT code, 3 runs (66 to 166 atoms): 90 to 657 s each on 16 vCPUs (Intel Xeon).", "r²SCAN+rVV10 single point of a slab in our DFT code, 3 runs (66 to 166 atoms): 167 to 1,115 s each on 16 vCPUs (Intel Xeon)."]}